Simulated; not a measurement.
{"material": "Fm-3m Al(111) on Fd-3m Si(111)", "family": "metals on semiconductors and insulators", "design": {"substrate": "Si", "film": "Al", "fit": 1}, "method": "One abrupt interface between two stoichiometric slabs in vacuum, at 0 K, with the film strained to the substrate. Indices are on the axes of each space group's standard setting. Each crystal was relaxed beforehand in r²SCAN+rVV10 in VASP. The learned potential PET-MAD ranked its faces and endings, and with D3 chose the arrangement, and but for magnetic metals and some other magnets set the film's thinning and inner displacements and each slab's far face, which DFT holds as they are. r²SCAN+rVV10 in our DFT code (PAW, 480 eV, dipole correction) relaxed up to 6 Å on each side of the interface, and the same atoms of each slab alone, for up to three pairs of endings. The values are those of the pair with the highest work of separation less the cost of its two cuts, which is the potential's less what the bare slabs gain in DFT. A bare slab of diamond, Si, Ge or SiC is then run again, as a single point, from parallel and opposed spins on its atoms that lack a fourth neighbour. If that lowers it by over 0.02 J/m², the joined cell is run from the same start. A cell that spin lowers by over 0.005 J/m², and leaves with a force of over 0.3 eV/Å, is relaxed again with it, and each cell's lowest state counts. That is done for the first pair of endings, and for any other that trails it by less than the first's bare slabs gain plus 0.15 J/m², and their ranking then counts each joined cell's gain too. Band edges are those of the unstrained bulk crystals in HSE06, plus any spin–orbit shift, lined up by the atoms' potentials in each slab's middle, and followed to the interface along any field there.", "check_against_measurements": {"summary": "The barriers were compared with published measurements on 249 pairs, whatever face was measured and with a pair's two barriers related by its measured gap, and were 0.45 eV off for electrons and 0.53 for holes (root mean square), with the largest misses on wide gaps. Their differences between two substrates under one metal beat predicting none, though for electrons only narrowly without the gaps of over 5 eV, but those between two metals on one substrate didn't: they were 0.44 eV off against 0.38, though 70% of those measured at 0.2 eV or more had the right sign. The works were compared with those of 62 pairs, mostly from liquid drops on ceramics or glass and then raised by 28% (the median by which the solid metals' calculated surface energies exceed their liquids' measured surface tensions), and were 0.76 J/m² too high on average, most of all on nitrides, SiC and diamond, and their differences were worse than predicting none (1.04 against 0.54 J/m²). The dipole is unchecked. Where two metals' barriers were calculated to differ by 0.65 eV or more, the measured difference was typically a third of that, so a ranking of metals is the calculation's, and may not hold in real contacts. The 25 electron barriers that were calculated at 0.6 eV or less, with 1.5 eV or more for holes, were 0.5 eV too low on average. About a fifth of the library was added after this comparison: most of its magnets, ordered alloys and semimetals, every crystal of over 24 atoms, and those with Pr, Nd or a noble gas. Eleven electron barriers with those metals, seven of them Cr's, were then 0.77 eV off, or 0.43 without Cr on BN, which was 2.2 eV too low. Three more were stopped unfinished.", "properties": {"electron barrier": {"bar": "missed, with an error in a change of substrate of 0.63 eV, against a bar of 0.40 and 1.31 for predicting no change", "least_change_taken_as_resolved": "0.65 eV"}, "hole barrier": {"bar": "missed, with an error in a change of substrate of 0.80 eV, against a bar of 0.40 and 1.71 for predicting no change", "least_change_taken_as_resolved": "0.8 eV"}}, "failed": {"a barrier's change between two metals on one substrate": "an error of 0.44 eV, against a bar of 0.40 and 0.38 for predicting no change", "work of separation": "an error in a change of 1.04 J/m², against a bar of 0.45 and 0.54 for predicting no change"}}, "known_limit": "Against measurements of liquid metals on crystals with a gap, this method's works of separation did worse than predicting no change. They are those of ideal, clean faces, and can be many times the measured ones, above all on diamond, SiC and nitrides. Our DFT code often warns that a k-mesh, which is shifted off Γ, lacks the crystal's symmetry. For 107 bulk crystals with that warning, the HSE06 gaps were within 0.1 eV of VASP's. Its effect on the slabs is untested.", "warnings": ["Nothing tests how far the two crystals would react in time, or whether this interface could be grown. Other faces, endings or oxygen contents can give very different values."], "caution": "Some of these results are doubtful; see the notes after them.", "substrate": {"formula": "Si", "space_group": "Fd-3m", "lattice_lengths_A": [5.431, 5.431, 5.431], "face": "(111)", "cells_in_the_ending": 1, "outer_planes_before_relaxing": "Si, Si at 0.8 Å", "hse06_gap_eV": 1.12, "r2scan_rvv10_gap_without_spin_orbit_coupling_eV": 0.72, "spin_orbit_coupling_included": false, "bare_ionisation_energy_eV": 5.17, "bare_electron_affinity_eV": 4.06}, "film": {"formula": "Al", "space_group": "Fm-3m", "lattice_lengths_A": [3.978, 3.978, 3.978], "face": "(111)", "cells_in_the_ending": 1, "outer_planes_before_relaxing": "Al, Al at 2.3 Å", "note": "The lattice lengths are the unstrained crystal's, and the bare levels the strained film's.", "bare_work_function_eV": 4.14}, "fit": "13 cells of Al(111) on 7 of Si(111), with [4-1-3] along [2-31], in 89.4 Å² and 197 atoms; the film is strained by +0.2% and +0.2% in the plane and +0.0% along its normal", "values": {"electron_barrier_eV": 0.51, "hole_barrier_eV": 0.61, "work_of_separation_J_per_m2": 1.91, "shortest_distance_across_A": 2.5, "interface_dipole_eV": -0.43}, "standard_errors": {}, "definitions": {"electron_barrier_eV": "The substrate's conduction edge less the Fermi level.", "hole_barrier_eV": "The Fermi level less the substrate's valence edge.", "work_of_separation_J_per_m2": "The energy to part the interface into two relaxed slabs, with the film still strained.", "shortest_distance_across_A": "The shortest distance between an atom of the substrate and one of the film.", "interface_dipole_eV": "How far joining raises the film's levels against the substrate's, from where a common vacuum level puts them."}, "search": ["the learned potential PET-MAD, with D3's dispersion, relaxed 32 placings, and has a work of separation of 2.10 J/m² for this one", "Si ends, before relaxing and in one cell of its face, in Si, Si at 0.8 Å", "the far face of Si, away from the interface, is capped with hydrogen, which the count of atoms includes"], "other_endings": [], "bonding": "shortest distance across 2.50 Å (Al–Si, the film's atom first); contacts within 1.17 times their covalent radii and 0.7 Å of both atoms' shortest: Al–Si 6.7 per nm² at 2.50–2.65 Å", "structure": {"cell_A": [[-1.92, 9.977, 0.0], [-7.681, -6.652, 0.0], [0.0, 0.0, 51.2]], "symbols": "Si Si Si Si Si Si Si Si Si Si Si Si Si Si Si Si H Si Si Si Si Si Si Si Si Si Si Si Si Si Si Si Si H Si Si Si Si Si Si Si Si Si Si Si Si Si Si Si Si H Si Si Si Si Si Si Si Si Si Si Si Si Si Si Si Si H Si Si Si Si Si Si Si Si Si Si Si Si Si Si Si Si H Si Si Si Si Si Si Si Si Si Si Si Si Si Si Si Si H Si Si Si Si Si Si Si Si Si Si Si Si Si Si Si Si H Al Al Al Al Al Al Al Al Al Al Al Al Al Al Al Al Al Al Al Al Al Al Al Al Al Al Al Al Al Al Al Al Al Al Al Al Al Al Al Al Al Al Al Al Al Al Al Al Al Al Al Al Al Al Al Al Al Al Al Al Al Al Al Al Al Al Al Al Al Al Al Al Al Al Al Al Al Al", "substrate_atoms": 119, "positions_from_the_learned_potential_A": [[-5.75, -3.32, 8.06], [-3.83, -2.21, 8.82], [-3.83, -2.21, 11.17], [-5.75, -1.11, 11.95], [-5.76, -1.11, 14.29], [-5.76, -3.33, 15.08], [-5.76, -3.33, 17.43], [-3.84, -2.22, 18.21], [-3.84, -2.22, 20.56], [-5.76, -1.11, 21.35], [-5.76, -1.11, 23.7], [-5.76, -3.33, 24.48], [-5.75, -3.33, 26.83], [-3.84, -2.22, 27.62], [-3.86, -2.22, 29.98], [-5.8, -1.12, 30.74], [-5.75, -3.32, 6.57], [-7.67, 0.0, 8.06], [-5.75, 1.11, 8.82], [-5.75, 1.11, 11.17], [-7.67, 2.22, 11.95], [-7.68, 2.22, 14.29], [-7.68, 0.0, 15.08], [-7.68, 0.0, 17.43], [-5.76, 1.11, 18.21], [-5.76, 1.11, 20.56], [-7.68, 2.22, 21.35], [-7.68, 2.22, 23.7], [-7.68, 0.0, 24.48], [-7.69, 0.01, 26.83], [-5.76, 1.11, 27.63], [-5.79, 1.12, 30.0], [-7.72, 2.22, 30.87], [-7.67, 0.01, 6.57], [-3.83, 0.0, 8.06], [-1.91, 1.11, 8.82], [-1.91, 1.11, 11.17], [-3.83, 2.22, 11.95], [-3.84, 2.22, 14.29], [-3.84, 0.0, 15.08], [-3.84, 0.0, 17.43], [-1.92, 1.11, 18.21], [-1.92, 1.11, 20.56], [-3.84, 2.22, 21.35], [-3.84, 2.22, 23.7], [-3.84, 0.0, 24.48], [-3.85, -0.0, 26.84], [-1.93, 1.1, 27.62], [-1.94, 1.1, 29.98], [-3.85, 2.19, 30.87], [-3.83, 0.01, 6.57], [-5.75, 3.33, 8.06], [-3.83, 4.44, 8.82], [-3.83, 4.44, 11.17], [-5.75, 5.55, 11.95], [-5.76, 5.54, 14.29], [-5.76, 3.33, 15.08], [-5.76, 3.33, 17.43], [-3.84, 4.43, 18.21], [-3.84, 4.43, 20.56], [-5.76, 5.54, 21.35], [-5.76, 5.54, 23.7], [-5.76, 3.33, 24.48], [-5.76, 3.32, 26.83], [-3.85, 4.43, 27.63], [-3.86, 4.41, 29.99], [-5.76, 5.55, 30.86], [-5.75, 3.33, 6.57], [-9.59, 3.33, 8.06], [-7.67, 4.44, 8.82], [-7.67, 4.44, 11.17], [-7.67, -4.43, 11.95], [-7.68, -4.43, 14.29], [-7.68, -6.65, 15.08], [-7.68, -6.65, 17.43], [-7.68, 4.43, 18.21], [-7.68, 4.43, 20.56], [-7.68, -4.43, 21.35], [-7.68, -4.43, 23.7], [0.0, 0.0, 24.48], [-1.92, 9.98, 26.84], [-7.68, 4.42, 27.62], [-7.68, 4.43, 29.99], [-7.69, -4.42, 30.72], [-9.59, 3.33, 6.57], [-1.91, 3.33, 8.06], [-7.67, -2.21, 8.82], [-7.67, -2.21, 11.17], [-1.91, 5.55, 11.95], [-1.92, 5.54, 14.29], [-1.92, 3.33, 15.08], [-1.92, 3.33, 17.43], [-7.68, -2.22, 18.21], [-7.68, -2.22, 20.56], [-1.92, 5.54, 21.35], [-1.92, 5.54, 23.7], [-1.92, 3.33, 24.48], [-1.94, 3.32, 26.83], [-7.68, -2.22, 27.55], [-7.7, -2.22, 29.88], [-1.92, 5.53, 30.74], [-1.91, 3.33, 6.57], [-3.83, 6.66, 8.06], [-1.91, 7.76, 8.82], [-1.91, 7.76, 11.17], [-1.91, -1.11, 11.95], [-1.92, -1.11, 14.29], [-3.84, 6.65, 15.08], [-3.84, 6.65, 17.43], [-1.92, 7.76, 18.21], [-1.92, 7.76, 20.56], [-1.92, -1.11, 21.35], [-1.92, -1.11, 23.7], [-3.84, 6.65, 24.48], [-3.84, 6.65, 26.84], [-1.93, 7.76, 27.62], [-1.93, 7.76, 29.98], [-1.94, -1.11, 30.84], [-3.83, 6.66, 6.57], [-6.48, -4.83, 44.63], [-6.33, -3.21, 42.32], [-7.82, -3.89, 40.02], [-6.49, -4.83, 37.73], [-6.35, -3.21, 35.46], [-7.83, -3.91, 33.16], [-7.22, 2.59, 44.63], [-7.07, 4.21, 42.32], [-8.55, 3.53, 40.02], [-7.22, 2.59, 37.73], [-7.09, 4.21, 35.46], [-8.57, 3.5, 33.14], [-5.59, 4.89, 44.63], [-5.45, 6.51, 42.32], [-5.01, -4.14, 40.02], [-5.6, 4.9, 37.73], [-5.45, 6.51, 35.41], [-5.01, -4.15, 33.17], [-6.04, 0.03, 44.63], [-5.89, 1.65, 42.32], [-7.37, 0.97, 40.02], [-6.04, 0.03, 37.73], [-5.89, 1.65, 35.46], [-7.39, 0.97, 33.16], [-4.41, 2.33, 44.63], [-4.27, 3.96, 42.32], [-5.75, 3.28, 40.02], [-4.42, 2.34, 37.73], [-4.27, 3.96, 35.46], [-5.75, 3.27, 33.23], [-2.79, 4.63, 44.63], [-2.64, 6.26, 42.32], [-4.12, 5.58, 40.02], [-2.79, 4.64, 37.73], [-2.64, 6.26, 35.42], [-4.14, 5.59, 33.12], [-4.86, -2.53, 44.63], [-4.71, -0.9, 42.32], [-6.19, -1.59, 40.02], [-4.86, -2.52, 37.73], [-4.71, -0.91, 35.43], [-6.19, -1.6, 33.16], [-3.23, -0.23, 44.63], [-3.08, 1.4, 42.32], [-4.57, 0.72, 40.02], [-3.24, -0.22, 37.73], [-3.1, 1.4, 35.42], [-4.55, 0.71, 33.13], [-1.61, 2.08, 44.63], [-1.46, 3.7, 42.32], [-2.94, 3.02, 40.02], [-1.61, 2.08, 37.73], [-1.47, 3.71, 35.46], [-2.95, 3.01, 33.17], [-7.66, -2.27, 44.63], [-7.52, -0.65, 42.32], [-1.32, 5.32, 40.02], [-7.67, -2.27, 37.73], [-7.51, -0.65, 35.46], [-1.32, 5.32, 33.15], [-3.97, 7.19, 44.63], [-1.9, -1.16, 42.32], [-3.38, -1.84, 40.02], [-3.97, 7.2, 37.73], [-1.91, -1.16, 35.38], [-3.37, -1.81, 33.1], [-2.34, 9.49, 44.63], [-0.28, 1.14, 42.32], [-1.76, 0.46, 40.02], [-2.35, 9.5, 37.73], [-0.29, 1.14, 35.44], [-1.75, 0.42, 33.1], [-8.84, 0.28, 44.63], [-8.7, 1.91, 42.32], [-2.5, 7.88, 40.02], [-8.85, 0.29, 37.73], [-8.7, 1.91, 35.41], [-2.54, 7.87, 33.09]], "relaxed_positions_A": [[-5.75, -3.32, 8.06], [-3.83, -2.21, 8.82], [-3.83, -2.21, 11.17], [-5.75, -1.11, 11.95], [-5.76, -1.11, 14.29], [-5.76, -3.33, 15.08], [-5.76, -3.33, 17.43], [-3.84, -2.22, 18.21], [-3.84, -2.22, 20.56], [-5.76, -1.11, 21.35], [-5.76, -1.11, 23.7], [-5.76, -3.33, 24.48], [-5.75, -3.34, 26.83], [-3.83, -2.22, 27.61], [-3.85, -2.21, 29.97], [-5.79, -1.13, 30.74], [-5.75, -3.32, 6.57], [-7.67, 0.0, 8.06], [-5.75, 1.11, 8.82], [-5.75, 1.11, 11.17], [-7.67, 2.22, 11.95], [-7.68, 2.22, 14.29], [-7.68, 0.0, 15.08], [-7.68, 0.0, 17.43], [-5.76, 1.11, 18.21], [-5.76, 1.11, 20.56], [-7.68, 2.22, 21.35], [-7.68, 2.22, 23.7], [-7.68, 0.0, 24.48], [-7.68, 0.01, 26.83], [-5.76, 1.11, 27.64], [-5.78, 1.12, 30.01], [-7.71, 2.22, 30.86], [-7.67, 0.01, 6.57], [-3.83, 0.0, 8.06], [-1.91, 1.11, 8.82], [-1.91, 1.11, 11.17], [-3.83, 2.22, 11.95], [-3.84, 2.22, 14.29], [-3.84, 0.0, 15.08], [-3.84, 0.0, 17.43], [-1.92, 1.11, 18.21], [-1.92, 1.11, 20.56], [-3.84, 2.22, 21.35], [-3.84, 2.22, 23.7], [-3.84, 0.0, 24.48], [-3.85, -0.0, 26.84], [-1.92, 1.1, 27.61], [-1.93, 1.1, 29.97], [-3.83, 2.21, 30.86], [-3.83, 0.01, 6.57], [-5.75, 3.33, 8.06], [-3.83, 4.44, 8.82], [-3.83, 4.44, 11.17], [-5.75, 5.55, 11.95], [-5.76, 5.54, 14.29], [-5.76, 3.33, 15.08], [-5.76, 3.33, 17.43], [-3.84, 4.43, 18.21], [-3.84, 4.43, 20.56], [-5.76, 5.54, 21.35], [-5.76, 5.54, 23.7], [-5.76, 3.33, 24.48], [-5.76, 3.32, 26.83], [-3.85, 4.43, 27.63], [-3.86, 4.42, 30.0], [-5.77, 5.57, 30.85], [-5.75, 3.33, 6.57], [-9.59, 3.33, 8.06], [-7.67, 4.44, 8.82], [-7.67, 4.44, 11.17], [-7.67, -4.43, 11.95], [-7.68, -4.43, 14.29], [-7.68, -6.65, 15.08], [-7.68, -6.65, 17.43], [-7.68, 4.43, 18.21], [-7.68, 4.43, 20.56], [-7.68, -4.43, 21.35], [-7.68, -4.43, 23.7], [0.0, 0.0, 24.48], [-1.92, 9.97, 26.84], [-7.68, 4.42, 27.62], [-7.68, 4.44, 29.98], [-7.69, -4.41, 30.72], [-9.59, 3.33, 6.57], [-1.91, 3.33, 8.06], [-7.67, -2.21, 8.82], [-7.67, -2.21, 11.17], [-1.91, 5.55, 11.95], [-1.92, 5.54, 14.29], [-1.92, 3.33, 15.08], [-1.92, 3.33, 17.43], [-7.68, -2.22, 18.21], [-7.68, -2.22, 20.56], [-1.92, 5.54, 21.35], [-1.92, 5.54, 23.7], [-1.92, 3.33, 24.48], [-1.93, 3.32, 26.83], [-7.68, -2.22, 27.55], [-7.7, -2.21, 29.87], [-1.91, 5.53, 30.74], [-1.91, 3.33, 6.57], [-3.83, 6.66, 8.06], [-1.91, 7.76, 8.82], [-1.91, 7.76, 11.17], [-1.91, -1.11, 11.95], [-1.92, -1.11, 14.29], [-3.84, 6.65, 15.08], [-3.84, 6.65, 17.43], [-1.92, 7.76, 18.21], [-1.92, 7.76, 20.56], [-1.92, -1.11, 21.35], [-1.92, -1.11, 23.7], [-3.84, 6.65, 24.48], [-3.84, 6.64, 26.84], [-1.92, 7.76, 27.62], [-1.94, 7.77, 29.98], [-1.93, -1.11, 30.88], [-3.83, 6.66, 6.57], [-6.49, -4.83, 44.67], [-6.34, -3.21, 42.36], [-7.82, -3.89, 40.06], [-6.5, -4.83, 37.77], [-6.34, -3.21, 35.48], [-7.82, -3.91, 33.17], [-7.23, 2.59, 44.67], [-7.08, 4.21, 42.36], [-8.56, 3.53, 40.06], [-7.23, 2.59, 37.77], [-7.09, 4.21, 35.51], [-8.55, 3.51, 33.15], [-5.6, 4.89, 44.67], [-5.46, 6.51, 42.36], [-5.02, -4.15, 40.06], [-5.61, 4.89, 37.77], [-5.46, 6.49, 35.47], [-4.99, -4.15, 33.17], [-6.05, 0.03, 44.67], [-5.9, 1.65, 42.36], [-7.38, 0.97, 40.06], [-6.05, 0.03, 37.77], [-5.9, 1.65, 35.51], [-7.38, 1.0, 33.19], [-4.42, 2.33, 44.67], [-4.28, 3.96, 42.36], [-5.76, 3.27, 40.06], [-4.43, 2.34, 37.77], [-4.27, 3.96, 35.5], [-5.74, 3.27, 33.27], [-2.8, 4.63, 44.67], [-2.65, 6.26, 42.36], [-4.13, 5.58, 40.06], [-2.8, 4.64, 37.77], [-2.65, 6.25, 35.46], [-4.13, 5.59, 33.17], [-4.87, -2.53, 44.67], [-4.72, -0.91, 42.36], [-6.2, -1.59, 40.06], [-4.87, -2.53, 37.77], [-4.73, -0.91, 35.47], [-6.18, -1.58, 33.17], [-3.24, -0.23, 44.67], [-3.09, 1.4, 42.36], [-4.58, 0.72, 40.06], [-3.25, -0.22, 37.77], [-3.11, 1.41, 35.47], [-4.56, 0.72, 33.19], [-1.62, 2.07, 44.67], [-1.47, 3.7, 42.36], [-2.95, 3.02, 40.06], [-1.62, 2.08, 37.77], [-1.47, 3.7, 35.48], [-2.95, 2.99, 33.19], [-7.67, -2.28, 44.67], [-7.53, -0.65, 42.36], [-1.33, 5.32, 40.06], [-7.68, -2.27, 37.77], [-7.52, -0.65, 35.48], [-1.33, 5.33, 33.17], [-3.98, 7.19, 44.67], [-1.91, -1.16, 42.36], [-3.39, -1.84, 40.06], [-3.98, 7.2, 37.77], [-1.91, -1.16, 35.45], [-3.37, -1.81, 33.17], [-2.35, 9.49, 44.67], [-0.29, 1.14, 42.36], [-1.77, 0.46, 40.06], [-2.36, 9.5, 37.77], [-0.29, 1.15, 35.48], [-1.76, 0.42, 33.16], [-8.85, 0.28, 44.67], [-8.71, 1.91, 42.36], [-2.51, 7.88, 40.06], [-8.86, 0.29, 37.77], [-8.69, 1.92, 35.47], [-2.54, 7.88, 33.16]], "largest_force_eV_per_A": 0.028}, "spins_of_the_dangling_bonds": ["from a start with opposed spins, and in our DFT code's spheres, the 7 atoms with dangling bonds on Si's joining face keep 0.23 µB, of both signs, when it's bare, and next to none in the joined cell", "spin on the dangling bonds of its joining face lowers Si's bare slab by 0.21 J/m², once it's relaxed again", "starting the dangling bonds with spin lowers the joined cell by next to nothing"], "notes_on_the_results": {"warnings": ["Alone, the slab of Si isn't fully reconstructed, and only its spins keep states out of the depths of its gap. Its bare levels, the dipole and the work may therefore be far from a real surface's, and so may the line-up where the crystals hardly bond.", "The dangling bonds' spins were started only in the collinear ways that the method names, on structures that were found without them. r²SCAN often favours magnetism too much, and the real face may have none."]}, "run_times": ["structure search with the learned potential PET-MAD and D3 (197 atoms): 303 s on 16 vCPUs (Intel Xeon).", "r²SCAN+rVV10 potentials and edges of a bulk crystal in our DFT code (2 atoms): 5 s on 16 vCPUs (Intel Xeon).", "HSE06 band edges of a bulk crystal in our DFT code (2 atoms): 6 s on 16 vCPUs (Intel Xeon).", "r²SCAN+rVV10 relaxation of a slab in our DFT code, 3 runs (78 to 197 atoms): 18 to 112 s each on 16 vCPUs (AMD EPYC).", "r²SCAN+rVV10 single point of a slab in our DFT code, 3 runs (78 to 197 atoms): 56 to 206 s each on 16 vCPUs (AMD EPYC).", "r²SCAN+rVV10 single point of a slab, from further starts of its spins, in our DFT code, 3 runs (119 atoms): 146 to 349 s each on 16 vCPUs (AMD EPYC, Intel Xeon).", "r²SCAN+rVV10 relaxation of a slab, from further starts of its spins, in our DFT code (119 atoms): 348 s on 16 vCPUs (Intel Xeon).", "r²SCAN+rVV10 single point of a slab, from further starts of its spins, in our DFT code (197 atoms): 340 s on 60 vCPUs (AMD EPYC).", "HSE06 band edges of Si, at listed points and over the zone, in our DFT code (2 atoms): 7 s on 16 vCPUs (AMD EPYC)."]}